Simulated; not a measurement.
{"material": "I-42m Cu₂CdGeTe₄(110) on Cmc2₁ Al₄CO₄(010)", "family": "junctions of semiconductors and insulators", "design": {"substrate": "Al4CO4", "film": "Cu2CdGeTe4", "fit": 1}, "method": "One abrupt interface between two stoichiometric slabs in vacuum, at 0 K, with the film strained to the substrate. Indices are on the axes of each space group's standard setting. Each crystal was relaxed beforehand in r²SCAN+rVV10 in VASP. The learned potential PET-MAD ranked its faces and endings, and with D3 chose the arrangement, and but for magnetic metals and some other magnets set the film's thinning and inner displacements and each slab's far face, which DFT holds as they are. r²SCAN+rVV10 in our DFT code (PAW, 480 eV, dipole correction) relaxed up to 6 Å on each side of the interface, and the same atoms of each slab alone, for up to three pairs of endings. The values are those of the pair with the highest work of separation less the cost of its two cuts, which is the potential's less what the bare slabs gain in DFT. Band edges are those of the unstrained bulk crystals in HSE06, plus any spin–orbit shift from r²SCAN in VASP, lined up by the atoms' potentials in each slab's middle, and followed to the interface along any field there.", "check_against_measurements": {"summary": "The valence offsets were compared with published measurements on 103 pairs, whatever face was measured, and the conduction offsets on 40, many of them derived from measured gaps. They were 0.91 and 0.93 eV off (root mean square). Half of the valence offsets were within 0.38 eV, but 19 missed by over 1 eV, and the worst by 3.9 eV. Sorted afterwards, those with a face that is said to be made neutral by a partly filled plane, or with a warning of a field, did no better than predicting no change, and those with a gap of over 6 eV were about 1.2 eV off. The work and the dipole are unchecked. About a fifth of the library was added after this comparison: most of its magnets, ordered alloys and semimetals, every crystal of over 24 atoms, and those with Pr, Nd or a noble gas.", "properties": {"valence offset": {"bar": "missed, with a mean error in a change of 0.92 eV, against a bar of 0.35 and 1.76 for predicting no change", "least_change_taken_as_resolved": "0.95 eV"}, "conduction offset": {"bar": "missed, with a mean error in a change of 0.70 eV, against a bar of 0.35 and 1.42 for predicting no change", "least_change_taken_as_resolved": "0.95 eV"}}}, "known_limit": "Our DFT code often warns that a k-mesh, which is shifted off Γ, lacks the crystal's symmetry. For 107 bulk crystals with that warning, the HSE06 gaps were within 0.1 eV of VASP's. Its effect on the slabs is untested.", "warnings": ["Spin–orbit coupling may close or invert Cu₂CdGeTe₄'s gap, which these edges don't allow for, so they may be out by a few tenths of an eV.", "Nothing tests how far the two crystals would react in time, or whether this interface could be grown. Other faces, endings or oxygen contents can give very different values."], "caution": "Some of these results are doubtful; see the notes after them.", "substrate": {"formula": "Al4CO4", "space_group": "Cmc2_1", "lattice_lengths_A": [5.732, 8.5, 9.073], "face": "(010)", "cells_in_the_ending": 1, "outer_planes_before_relaxing": "O, Al₂C at 1.1 Å, Al at 1.7 Å, AlO₃ at 2.1 Å", "on_the_relaxed_bare_face": "each element's outermost atom lies at a depth of 0.0 Å for O, 0.5 Å for C and 0.8 Å for Al", "hse06_gap_eV": 5.21, "r2scan_rvv10_gap_without_spin_orbit_coupling_eV": 4.27, "spin_orbit_coupling_included": false, "bare_ionisation_energy_eV": 8.25, "bare_electron_affinity_eV": 3.04}, "film": {"formula": "Cu2CdGeTe4", "space_group": "I-42m", "lattice_lengths_A": [6.153, 6.153, 11.938], "face": "(110)", "cells_in_the_ending": 1, "outer_planes_before_relaxing": "CuTe, CdGeTe₂ at 2.2 Å (the cut goes through a plane of Cu₂Te₂, and leaves it partly filled, with CuTe)", "on_the_relaxed_bare_face": "each element's outermost atom lies at a depth of 0.0 Å for Te, 0.8 Å for Cu, 2.2 Å for Ge and 2.8 Å for Cd", "note": "The lattice lengths are the unstrained crystal's, and the bare levels the strained film's.", "hse06_gap_eV": 0.53, "r2scan_rvv10_gap_without_spin_orbit_coupling_eV": 0.16, "spin_orbit_coupling_included": true, "bare_ionisation_energy_eV": 5.15, "bare_electron_affinity_eV": 4.63}, "fit": "2 cells of Cu₂CdGeTe₄(110) on 2 of Al₄CO₄(010), with [1-10] along [001], in 104.0 Å² and 276 atoms; the film is strained by +4.3% and −4.0% in the plane and +0.6% along its normal", "values": {"valence_offset_eV": 3.03, "conduction_offset_eV": -1.65, "work_of_separation_J_per_m2": 0.76, "shortest_distance_across_A": 1.89, "interface_dipole_eV": -0.06, "alignment": "straddling (type I), with the lower conduction edge in Cu₂CdGeTe₄ and the higher valence edge in Cu₂CdGeTe₄"}, "standard_errors": {}, "definitions": {"valence_offset_eV": "The film's valence edge less the substrate's.", "conduction_offset_eV": "The film's conduction edge less the substrate's.", "work_of_separation_J_per_m2": "The energy to part the interface into two relaxed slabs, with the film still strained.", "shortest_distance_across_A": "The shortest distance between an atom of the substrate and one of the film.", "interface_dipole_eV": "How far joining raises the film's levels against the substrate's, from where a common vacuum level puts them."}, "search": ["the learned potential PET-MAD, with D3's dispersion, relaxed 32 placings, and has a work of separation of 0.77 J/m² for this one", "Al₄CO₄ ends, before relaxing and in one cell of its face, in O, Al₂C at 1.1 Å, Al at 1.7 Å, AlO₃ at 2.1 Å", "Cu₂CdGeTe₄ ends, before relaxing and in one cell of its face, in CuTe, CdGeTe₂ at 2.2 Å (the cut goes through a plane of Cu₂Te₂, and leaves it partly filled, with CuTe)"], "other_endings": [], "bonding": "shortest distance across 1.89 Å (Cu–C, the film's atom first); contacts within 1.17 times their covalent radii and 0.7 Å of both atoms' shortest: Cu–C 1.9 per nm² at 1.89–1.97 Å, Te–Al 1.0 per nm² at 2.64 Å, Cu–Al 1.0 per nm² at 2.64 Å", "structure": {"cell_A": [[0.0, 9.073, 0.0], [-11.464, 0.0, 0.0], [0.0, 0.0, 64.0]], "symbols": "O C Al Al Al O O Al O O Al O O Al Al Al O C C O Al Al Al O O Al O O Al O O Al Al Al O C C O Al Al Al O O Al O O Al O O Al Al Al O C C O Al Al Al O O Al O O Al O O Al Al Al O C C O Al Al Al O O Al O O Al O O Al Al Al C O O C Al Al Al O O Al O O Al O O Al Al Al O C C O Al Al Al O O Al O O Al O O Al Al Al O C C O Al Al Al O O Al O O Al O O Al Al Al O C C O Al Al Al O O Al O O Al O O Al Al Al O C C O Al Al Al O O Al O O Al O O Al Al Al C O Cu Te Cd Ge Te Te Te Cu Cu Te Cd Ge Te Te Te Cu Cu Te Cd Ge Te Te Te Cu Cu Te Cd Ge Te Te Te Cu Cu Te Cd Ge Te Te Te Cu Cu Te Cd Ge Te Te Te Cu Cu Te Cd Ge Te Te Te Cu Cu Te Cd Ge Te Te Te Cu Cu Te Cd Ge Te Te Te Cu Cu Te Cd Ge Te Te Te Cu Cu Te Cd Ge Te Te Te Cu Cu Te Cd Ge Te Te Te Cu", "substrate_atoms": 180, "positions_from_the_learned_potential_A": [[-2.87, 0.69, 7.7], [-0.0, 2.74, 8.21], [-1.54, 1.73, 8.48], [-4.2, 1.73, 8.48], [-2.87, 8.58, 9.15], [-1.37, 0.25, 9.58], [-4.37, 0.25, 9.58], [-11.46, 4.03, 9.52], [-2.87, 2.65, 9.31], [-2.87, 7.09, 10.13], [-5.73, 9.03, 10.59], [-4.36, 4.74, 10.42], [-1.38, 4.73, 10.42], [-2.87, 3.7, 10.7], [-4.18, 6.36, 11.21], [-1.55, 6.36, 11.21], [-5.73, 1.39, 11.64], [-5.73, 7.39, 11.61], [-2.87, 2.95, 12.49], [-2.87, 5.92, 12.41], [-4.41, 1.9, 12.78], [-1.32, 1.9, 12.79], [-5.73, 8.34, 13.31], [-4.27, 0.3, 13.61], [-1.46, 0.3, 13.61], [-2.87, 4.53, 13.65], [-5.73, 2.71, 13.67], [-5.73, 7.24, 14.67], [-2.87, 9.06, 14.69], [-1.46, 4.84, 14.73], [-4.27, 4.84, 14.73], [-5.73, 3.8, 15.03], [-1.31, 6.43, 15.57], [-4.42, 6.43, 15.57], [-2.87, 1.41, 15.82], [-2.87, 7.48, 15.83], [-5.73, 2.94, 16.76], [-5.73, 5.94, 16.77], [-1.55, 1.9, 17.02], [-4.18, 1.9, 17.02], [-2.87, 8.34, 17.56], [-1.4, 0.3, 17.86], [-4.33, 0.3, 17.86], [-5.73, 4.53, 17.9], [-2.87, 2.71, 17.92], [-2.87, 7.24, 18.92], [-5.73, 9.06, 18.94], [-4.33, 4.84, 18.98], [-1.4, 4.84, 18.98], [-2.87, 3.8, 19.28], [-4.18, 6.43, 19.82], [-1.55, 6.43, 19.82], [-5.73, 1.41, 20.07], [-5.73, 7.48, 20.08], [-2.87, 2.94, 21.01], [-2.87, 5.94, 21.02], [-4.42, 1.9, 21.27], [-1.31, 1.9, 21.27], [-5.73, 8.34, 21.81], [-4.27, 0.3, 22.11], [-1.46, 0.3, 22.11], [-2.87, 4.53, 22.15], [-5.73, 2.71, 22.17], [-5.73, 7.24, 23.17], [-2.87, 9.06, 23.19], [-1.46, 4.84, 23.23], [-4.27, 4.84, 23.23], [-5.73, 3.78, 23.53], [-1.33, 6.44, 24.05], [-4.4, 6.44, 24.05], [-2.87, 1.39, 24.38], [-2.87, 7.49, 24.33], [-5.73, 2.87, 25.24], [-5.69, 5.94, 25.23], [-1.57, 1.87, 25.6], [-4.16, 1.87, 25.6], [-2.87, 8.26, 26.1], [-1.39, 0.23, 26.38], [-4.35, 0.23, 26.38], [-5.65, 4.48, 26.3], [-2.86, 2.63, 26.59], [-2.87, 7.19, 27.47], [-0.01, 8.68, 27.3], [-4.36, 4.7, 27.44], [-1.4, 4.76, 27.39], [-2.85, 3.86, 28.0], [-4.16, 6.25, 28.36], [-1.59, 6.27, 28.37], [-5.72, 7.28, 28.48], [-2.87, 5.47, 29.31], [-8.6, 0.69, 7.7], [-5.74, 2.74, 8.21], [-7.27, 1.73, 8.48], [-9.93, 1.73, 8.48], [-8.6, 8.58, 9.15], [-7.1, 0.25, 9.58], [-10.1, 0.25, 9.58], [-5.73, 4.03, 9.52], [-8.6, 2.65, 9.31], [-8.6, 7.09, 10.13], [-0.0, 9.03, 10.59], [-10.09, 4.74, 10.42], [-7.11, 4.73, 10.42], [-8.6, 3.7, 10.7], [-9.91, 6.36, 11.21], [-7.28, 6.36, 11.21], [-0.0, 1.39, 11.64], [-0.0, 7.39, 11.61], [-8.6, 2.95, 12.49], [-8.6, 5.92, 12.41], [-10.14, 1.9, 12.78], [-7.05, 1.9, 12.79], [0.0, 8.34, 13.31], [-10.0, 0.3, 13.61], [-7.19, 0.3, 13.61], [-8.6, 4.53, 13.65], [-11.46, 2.71, 13.67], [0.0, 7.24, 14.67], [-8.6, 9.06, 14.69], [-7.19, 4.84, 14.73], [-10.0, 4.84, 14.73], [0.0, 3.8, 15.03], [-7.04, 6.43, 15.57], [-10.15, 6.43, 15.57], [-8.6, 1.41, 15.82], [-8.6, 7.48, 15.83], [0.0, 2.94, 16.76], [0.0, 5.94, 16.77], [-7.29, 1.9, 17.02], [-9.91, 1.9, 17.02], [-8.6, 8.34, 17.56], [-7.14, 0.3, 17.86], [-10.06, 0.3, 17.86], [0.0, 4.53, 17.9], [-8.6, 2.71, 17.92], [-8.6, 7.24, 18.92], [0.0, 9.06, 18.94], [-10.06, 4.84, 18.98], [-7.14, 4.84, 18.98], [-8.6, 3.8, 19.28], [-9.91, 6.43, 19.82], [-7.29, 6.43, 19.82], [0.0, 1.41, 20.07], [0.0, 7.48, 20.08], [-8.6, 2.94, 21.01], [-8.6, 5.94, 21.02], [-10.15, 1.9, 21.27], [-7.04, 1.9, 21.27], [0.0, 8.34, 21.81], [-10.0, 0.3, 22.11], [-7.19, 0.3, 22.11], [-8.6, 4.53, 22.15], [0.0, 2.71, 22.17], [0.0, 7.24, 23.17], [-8.6, 9.06, 23.19], [-7.19, 4.84, 23.23], [-10.0, 4.84, 23.23], [-0.0, 3.79, 23.53], [-7.04, 6.42, 24.07], [-10.16, 6.43, 24.07], [-8.6, 1.39, 24.4], [-8.6, 7.47, 24.33], [-0.0, 2.87, 25.24], [-0.03, 5.94, 25.23], [-7.29, 1.85, 25.61], [-9.92, 1.84, 25.6], [-8.61, 8.24, 26.11], [-7.13, 0.22, 26.4], [-10.07, 0.22, 26.4], [-0.09, 4.49, 26.29], [-8.61, 2.56, 26.66], [-8.61, 7.11, 27.43], [-5.72, 8.66, 27.27], [-10.15, 4.8, 27.26], [-7.1, 4.78, 27.21], [-8.62, 4.04, 27.63], [-9.9, 6.25, 28.38], [-7.3, 6.23, 28.32], [-0.01, 7.29, 28.55], [-8.61, 5.16, 29.1], [-7.0, 1.61, 55.5], [-2.72, 7.88, 56.3], [-10.27, 7.77, 53.48], [-4.0, 7.47, 54.13], [-11.28, 5.13, 53.86], [-0.06, 1.0, 54.35], [-2.46, 7.54, 51.98], [-6.75, 5.19, 51.98], [-7.03, 0.72, 51.76], [-8.13, 7.48, 51.69], [-4.05, 7.48, 49.65], [-9.77, 7.48, 49.65], [-11.33, 0.54, 49.65], [-11.33, 5.36, 49.65], [-8.16, 7.5, 47.59], [-6.92, 0.69, 47.46], [-6.92, 5.23, 47.46], [-2.42, 7.5, 47.33], [-9.78, 7.48, 45.27], [-4.04, 7.48, 45.28], [-11.33, 5.08, 45.28], [-11.33, 0.82, 45.27], [-2.43, 7.5, 43.22], [-6.92, 5.22, 43.09], [-6.92, 0.69, 43.09], [-8.15, 7.5, 42.96], [-4.05, 7.48, 40.9], [-9.77, 7.48, 40.9], [-11.33, 0.54, 40.9], [-11.33, 5.36, 40.9], [-8.16, 7.5, 38.84], [-6.92, 0.69, 38.71], [-6.92, 5.23, 38.71], [-2.42, 7.5, 38.58], [-9.78, 7.48, 36.52], [-4.04, 7.48, 36.53], [-11.33, 5.08, 36.53], [-11.33, 0.82, 36.52], [-2.44, 7.5, 34.45], [-6.88, 5.18, 34.3], [-6.74, 0.62, 34.22], [-8.09, 7.46, 34.35], [-10.23, 3.11, 32.65], [-9.78, 7.56, 32.38], [-11.45, 0.55, 32.2], [-11.4, 5.52, 31.93], [-8.26, 8.26, 30.48], [-0.08, 8.53, 29.96], [-1.27, 6.15, 55.5], [-8.46, 3.35, 56.3], [-4.54, 3.23, 53.48], [-9.73, 2.94, 54.13], [-5.55, 0.59, 53.86], [-5.79, 5.54, 54.35], [-8.19, 3.0, 51.98], [-1.02, 0.65, 51.98], [-1.29, 5.26, 51.76], [-2.4, 2.94, 51.69], [-9.78, 2.95, 49.65], [-4.04, 2.95, 49.65], [-5.6, 5.08, 49.65], [-5.6, 0.82, 49.65], [-2.43, 2.96, 47.59], [-1.19, 5.22, 47.46], [-1.18, 0.69, 47.46], [-8.15, 2.96, 47.33], [-4.05, 2.95, 45.27], [-9.77, 2.95, 45.28], [-5.6, 0.54, 45.28], [-5.6, 5.36, 45.27], [-8.16, 2.96, 43.22], [-1.19, 0.69, 43.09], [-1.18, 5.23, 43.09], [-2.42, 2.96, 42.96], [-9.78, 2.95, 40.9], [-4.04, 2.95, 40.9], [-5.6, 5.08, 40.9], [-5.6, 0.82, 40.9], [-2.43, 2.96, 38.84], [-1.19, 5.22, 38.71], [-1.18, 0.69, 38.71], [-8.15, 2.96, 38.58], [-4.05, 2.95, 36.52], [-9.77, 2.95, 36.53], [-5.6, 0.54, 36.53], [-5.6, 5.36, 36.52], [-8.12, 2.9, 34.47], [-1.33, 0.75, 34.4], [-1.05, 5.23, 34.23], [-2.46, 3.05, 34.17], [-4.62, 7.78, 32.71], [-3.96, 2.96, 31.98], [-5.64, 5.14, 32.04], [-5.82, 1.09, 31.88], [-2.51, 2.13, 29.95], [-5.99, 6.98, 30.38]], "relaxed_positions_A": [[-2.87, 0.69, 7.7], [-0.0, 2.74, 8.21], [-1.54, 1.73, 8.48], [-4.2, 1.73, 8.48], [-2.87, 8.58, 9.15], [-1.37, 0.25, 9.58], [-4.37, 0.25, 9.58], [-11.46, 4.03, 9.52], [-2.87, 2.65, 9.31], [-2.87, 7.09, 10.13], [-5.73, 9.03, 10.59], [-4.36, 4.74, 10.42], [-1.38, 4.73, 10.42], [-2.87, 3.7, 10.7], [-4.18, 6.36, 11.21], [-1.55, 6.36, 11.21], [-5.73, 1.39, 11.64], [-5.73, 7.39, 11.61], [-2.87, 2.95, 12.49], [-2.87, 5.92, 12.41], [-4.41, 1.9, 12.78], [-1.32, 1.9, 12.79], [-5.73, 8.34, 13.31], [-4.27, 0.3, 13.61], [-1.46, 0.3, 13.61], [-2.87, 4.53, 13.65], [-5.73, 2.71, 13.67], [-5.73, 7.24, 14.67], [-2.87, 9.06, 14.69], [-1.46, 4.84, 14.73], [-4.27, 4.84, 14.73], [-5.73, 3.8, 15.03], [-1.31, 6.43, 15.57], [-4.42, 6.43, 15.57], [-2.87, 1.41, 15.82], [-2.87, 7.48, 15.83], [-5.73, 2.94, 16.76], [-5.73, 5.94, 16.77], [-1.55, 1.9, 17.02], [-4.18, 1.9, 17.02], [-2.87, 8.34, 17.56], [-1.4, 0.3, 17.86], [-4.33, 0.3, 17.86], [-5.73, 4.53, 17.9], [-2.87, 2.71, 17.92], [-2.87, 7.24, 18.92], [-5.73, 9.06, 18.94], [-4.33, 4.84, 18.98], [-1.4, 4.84, 18.98], [-2.87, 3.8, 19.28], [-4.18, 6.43, 19.82], [-1.55, 6.43, 19.82], [-5.73, 1.41, 20.07], [-5.73, 7.48, 20.08], [-2.87, 2.94, 21.01], [-2.87, 5.94, 21.02], [-4.42, 1.9, 21.27], [-1.31, 1.9, 21.27], [-5.73, 8.34, 21.81], [-4.27, 0.3, 22.11], [-1.46, 0.3, 22.11], [-2.87, 4.53, 22.15], [-5.73, 2.71, 22.17], [-5.73, 7.24, 23.17], [-2.87, 9.06, 23.19], [-1.46, 4.84, 23.23], [-4.27, 4.84, 23.23], [-5.73, 3.78, 23.54], [-1.32, 6.43, 24.05], [-4.41, 6.43, 24.05], [-2.86, 1.39, 24.38], [-2.87, 7.48, 24.33], [-5.73, 2.86, 25.24], [-5.7, 5.93, 25.23], [-1.57, 1.88, 25.6], [-4.15, 1.87, 25.61], [-2.86, 8.27, 26.1], [-1.38, 0.24, 26.38], [-4.34, 0.24, 26.4], [-5.66, 4.48, 26.3], [-2.85, 2.64, 26.59], [-2.85, 7.17, 27.44], [-0.01, 8.66, 27.27], [-4.34, 4.71, 27.4], [-1.39, 4.74, 27.4], [-2.86, 3.88, 27.98], [-4.14, 6.26, 28.34], [-1.58, 6.26, 28.36], [-5.7, 7.28, 28.52], [-2.87, 5.45, 29.28], [-8.6, 0.69, 7.7], [-5.74, 2.74, 8.21], [-7.27, 1.73, 8.48], [-9.93, 1.73, 8.48], [-8.6, 8.58, 9.15], [-7.1, 0.25, 9.58], [-10.1, 0.25, 9.58], [-5.73, 4.03, 9.52], [-8.6, 2.65, 9.31], [-8.6, 7.09, 10.13], [-0.0, 9.03, 10.59], [-10.09, 4.74, 10.42], [-7.11, 4.73, 10.42], [-8.6, 3.7, 10.7], [-9.91, 6.36, 11.21], [-7.28, 6.36, 11.21], [-0.0, 1.39, 11.64], [-0.0, 7.39, 11.61], [-8.6, 2.95, 12.49], [-8.6, 5.92, 12.41], [-10.14, 1.9, 12.78], [-7.05, 1.9, 12.79], [0.0, 8.34, 13.31], [-10.0, 0.3, 13.61], [-7.19, 0.3, 13.61], [-8.6, 4.53, 13.65], [-11.46, 2.71, 13.67], [0.0, 7.24, 14.67], [-8.6, 9.06, 14.69], [-7.19, 4.84, 14.73], [-10.0, 4.84, 14.73], [0.0, 3.8, 15.03], [-7.04, 6.43, 15.57], [-10.15, 6.43, 15.57], [-8.6, 1.41, 15.82], [-8.6, 7.48, 15.83], [0.0, 2.94, 16.76], [0.0, 5.94, 16.77], [-7.29, 1.9, 17.02], [-9.91, 1.9, 17.02], [-8.6, 8.34, 17.56], [-7.14, 0.3, 17.86], [-10.06, 0.3, 17.86], [0.0, 4.53, 17.9], [-8.6, 2.71, 17.92], [-8.6, 7.24, 18.92], [0.0, 9.06, 18.94], [-10.06, 4.84, 18.98], [-7.14, 4.84, 18.98], [-8.6, 3.8, 19.28], [-9.91, 6.43, 19.82], [-7.29, 6.43, 19.82], [0.0, 1.41, 20.07], [0.0, 7.48, 20.08], [-8.6, 2.94, 21.01], [-8.6, 5.94, 21.02], [-10.15, 1.9, 21.27], [-7.04, 1.9, 21.27], [0.0, 8.34, 21.81], [-10.0, 0.3, 22.11], [-7.19, 0.3, 22.11], [-8.6, 4.53, 22.15], [0.0, 2.71, 22.17], [0.0, 7.24, 23.17], [-8.6, 9.06, 23.19], [-7.19, 4.84, 23.23], [-10.0, 4.84, 23.23], [0.0, 3.78, 23.53], [-7.04, 6.42, 24.07], [-10.16, 6.43, 24.07], [-8.59, 1.39, 24.42], [-8.6, 7.48, 24.34], [0.01, 2.87, 25.24], [-0.03, 5.94, 25.23], [-7.28, 1.85, 25.63], [-9.91, 1.85, 25.62], [-8.59, 8.24, 26.12], [-7.12, 0.22, 26.43], [-10.07, 0.22, 26.41], [-0.07, 4.49, 26.3], [-8.6, 2.57, 26.69], [-8.6, 7.11, 27.44], [-5.71, 8.66, 27.3], [-10.13, 4.81, 27.27], [-7.08, 4.78, 27.24], [-8.61, 4.05, 27.65], [-9.89, 6.26, 28.39], [-7.29, 6.23, 28.34], [-0.01, 7.29, 28.55], [-8.6, 5.17, 29.12], [-7.04, 1.64, 55.54], [-2.77, 7.91, 56.34], [-10.31, 7.8, 53.52], [-4.04, 7.5, 54.17], [-11.32, 5.16, 53.9], [-0.1, 1.03, 54.39], [-2.5, 7.57, 52.03], [-6.79, 5.22, 52.02], [-7.07, 0.75, 51.8], [-8.17, 7.51, 51.73], [-4.09, 7.51, 49.69], [-9.81, 7.51, 49.69], [-11.37, 0.57, 49.69], [-11.37, 5.38, 49.69], [-8.2, 7.52, 47.63], [-6.96, 0.71, 47.5], [-6.96, 5.26, 47.5], [-2.46, 7.52, 47.37], [-9.82, 7.51, 45.31], [-4.08, 7.51, 45.32], [-11.37, 5.11, 45.32], [-11.37, 0.85, 45.31], [-2.47, 7.52, 43.26], [-6.96, 5.25, 43.13], [-6.96, 0.72, 43.13], [-8.19, 7.52, 43.0], [-4.09, 7.51, 40.94], [-9.81, 7.51, 40.94], [-11.37, 0.57, 40.94], [-11.37, 5.38, 40.94], [-8.2, 7.52, 38.88], [-6.96, 0.71, 38.75], [-6.96, 5.26, 38.75], [-2.46, 7.52, 38.62], [-9.82, 7.51, 36.56], [-4.08, 7.51, 36.57], [-11.37, 5.11, 36.57], [-11.37, 0.85, 36.56], [-2.48, 7.51, 34.5], [-6.85, 5.18, 34.3], [-6.85, 0.65, 34.3], [-8.11, 7.45, 34.39], [-10.26, 3.08, 32.68], [-9.8, 7.57, 32.42], [-11.5, 0.53, 32.24], [-11.43, 5.51, 32.02], [-8.31, 8.29, 30.51], [-0.11, 8.5, 29.99], [-1.31, 6.18, 55.54], [-8.5, 3.38, 56.34], [-4.58, 3.26, 53.52], [-9.77, 2.97, 54.17], [-5.59, 0.62, 53.9], [-5.83, 5.57, 54.39], [-8.23, 3.03, 52.03], [-1.06, 0.68, 52.02], [-1.33, 5.29, 51.8], [-2.44, 2.97, 51.73], [-9.82, 2.98, 49.69], [-4.08, 2.98, 49.69], [-5.64, 5.11, 49.69], [-5.64, 0.85, 49.69], [-2.47, 2.99, 47.63], [-1.23, 5.25, 47.5], [-1.23, 0.72, 47.5], [-8.19, 2.99, 47.37], [-4.09, 2.98, 45.31], [-9.81, 2.98, 45.32], [-5.64, 0.57, 45.32], [-5.64, 5.38, 45.31], [-8.2, 2.99, 43.26], [-1.23, 0.71, 43.13], [-1.23, 5.26, 43.13], [-2.46, 2.99, 43.0], [-9.82, 2.98, 40.94], [-4.08, 2.98, 40.94], [-5.64, 5.11, 40.94], [-5.64, 0.85, 40.94], [-2.47, 2.99, 38.88], [-1.23, 5.25, 38.75], [-1.23, 0.72, 38.75], [-8.19, 2.99, 38.62], [-4.09, 2.98, 36.56], [-9.81, 2.98, 36.57], [-5.64, 0.57, 36.57], [-5.64, 5.38, 36.56], [-8.15, 2.92, 34.51], [-1.37, 0.77, 34.44], [-1.12, 5.25, 34.29], [-2.5, 3.06, 34.21], [-4.57, 7.66, 32.66], [-3.99, 2.98, 32.01], [-5.74, 5.11, 31.97], [-5.79, 1.04, 32.01], [-2.71, 2.08, 29.9], [-6.02, 7.17, 30.46]], "largest_force_eV_per_A": 0.028}, "notes_on_the_results": {"warnings": ["Cu₂CdGeTe₄'s bare levels, and so the dipole, are those of its partly filled plane, and may be far from a real surface's. So may the line-up, where the crystals hardly bond.", "The joined cell has rearranged, moving an atom of Cu in Cu₂CdGeTe₄ by 2.2 Å, and another search could end elsewhere.", "The crystals have begun to react or mix, and the values include that. These atoms have lost at least half of their shortest bonds to their own crystal, and are bonded to the other: 1 Te of Cu₂CdGeTe₄ (from Cu to Al)."]}, "run_times": ["structure search with the learned potential PET-MAD and D3 (276 atoms): 763 s on 16 vCPUs (AMD EPYC).", "r²SCAN+rVV10 potentials and edges of a bulk crystal in our DFT code, 2 runs (8 to 18 atoms): 7 s each on 16 vCPUs (AMD EPYC).", "HSE06 band edges of a bulk crystal in our DFT code, 2 runs (8 to 18 atoms): 10 to 37 s each on 16 vCPUs (AMD EPYC).", "r²SCAN+rVV10 relaxation of a slab in our DFT code, 3 runs (96 to 276 atoms): 124 to 2,149 s each on 16 vCPUs (Intel Xeon).", "r²SCAN+rVV10 single point of a slab in our DFT code (276 atoms): 533 s on 60 vCPUs (Intel Xeon).", "r²SCAN+rVV10 single point of a slab in our DFT code, 2 runs (96 to 180 atoms): 101 to 153 s each on 16 vCPUs (AMD EPYC)."]}